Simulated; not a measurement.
{"series": "Diffusion of S along the Σ5 (001) twist boundary of metals", "what_changes": "the host", "about": "These values are gathered from the members' own records, and the series may have further members that aren't given here. A pair of members is compared in the methods that have both. The methods disagree on it if two put it in opposite orders, each by more than any stated margin, and it's otherwise too close to tell if one is within that margin. Signs are counted likewise. A percentage is null where the mean size is within the margin. Agreement between methods doesn't show that they're right.", "quantities": [{"quantity": "activation energy in the easiest direction, in eV", "methods_and_checks": ["r²SCAN forms and saddles in the DFT code, from a learned potential's search, with the other methods as single points on those structures, scaled to their own lattices. They're at 0 K, with one defect in a small periodic cell. Each activation energy counts from the lowest state in its own cell, so a boundary that binds the mover can have a higher one than the crystal and still carry more. H, B, C, N and O were made to travel only as interstitials. This sort missed its lab check, of activation energies in metals. Differences between guests in one metal were off by 0.41 eV, or 148% of their measured size. Differences between metals' self-diffusion were off by 0.50 eV, or 54% of their measured size. Most guests' measurements are of the triple product, which includes segregation, and were compared with the route's top over the guest in the perfect crystal. The median of three of our higher-energy boundaries stood for a polycrystal. Each was taken in its easiest direction, though a real polycrystal needs the harder ones too."], "members": [{"member": "Cu (fcc)", "note": "For S as an interstitial, or on a site beside an interstitial Cu atom, at the boundary: its highest hop along [-130] moves 5 atoms at once, by 7.0 Å in all, in a cell only 8.0 Å wide, so its barrier may depend on that width.", "r²SCAN": 0.68, "PBEsol": 0.7, "RPBE": 0.55}, {"member": "Mo (bcc)", "r²SCAN": 1.51, "PBEsol": 1.43, "RPBE": 1.42}, {"member": "Rh (fcc)", "r²SCAN": 1.11, "PBEsol": 1.14, "RPBE": 0.96}, {"member": "Ir (fcc)", "r²SCAN": 2.2, "PBEsol": 2.49, "RPBE": 2.04}], "agreement": {"margin": 0.05, "all methods": {"on_each_member's_sign": {"agree": 4, "disagree": 0}, "on_each_pair's_order": {"agree": 6, "disagree": 0}}, "PBEsol against r²SCAN": {"on_each_member's_sign": {"agree": 4, "disagree": 0}, "on_each_pair's_order": {"agree": 6, "disagree": 0}, "mean_difference": 0.065, "mean_absolute_difference_as_percent_of_the_mean_size": 7.6, "mean_absolute_difference_in_changes_between_members_as_percent_of_their_mean_size": 22.6}, "RPBE against r²SCAN": {"on_each_member's_sign": {"agree": 4, "disagree": 0}, "on_each_pair's_order": {"agree": 6, "disagree": 0}, "mean_difference": -0.133, "mean_absolute_difference_as_percent_of_the_mean_size": 9.6, "mean_absolute_difference_in_changes_between_members_as_percent_of_their_mean_size": 4.6}}}, {"quantity": "segregation energy of the lowest state, in eV (negative where it's bound)", "methods_and_checks": ["r²SCAN forms and saddles in the DFT code, from a learned potential's search, with the other methods as single points on those structures, scaled to their own lattices. They're at 0 K, with one defect in a small periodic cell. Each activation energy counts from the lowest state in its own cell, so a boundary that binds the mover can have a higher one than the crystal and still carry more. H, B, C, N and O were made to travel only as interstitials. This sort missed its lab check, of activation energies in metals. Differences between guests in one metal were off by 0.41 eV, or 148% of their measured size. Differences between metals' self-diffusion were off by 0.50 eV, or 54% of their measured size. Most guests' measurements are of the triple product, which includes segregation, and were compared with the route's top over the guest in the perfect crystal. The median of three of our higher-energy boundaries stood for a polycrystal. Each was taken in its easiest direction, though a real polycrystal needs the harder ones too."], "members": [{"member": "Cu (fcc)", "note": "For S as an interstitial, or on a site beside an interstitial Cu atom, at the boundary: its highest hop along [-130] moves 5 atoms at once, by 7.0 Å in all, in a cell only 8.0 Å wide, so its barrier may depend on that width.", "r²SCAN": -0.7, "PBEsol": -0.64, "RPBE": -0.57}, {"member": "Mo (bcc)", "r²SCAN": -2.68, "PBEsol": -2.33, "RPBE": -2.38}, {"member": "Rh (fcc)", "r²SCAN": -1.36, "PBEsol": -1.33, "RPBE": -1.21}, {"member": "Ir (fcc)", "r²SCAN": -1.74, "PBEsol": -1.63, "RPBE": -1.54}], "agreement": {"margin": 0.05, "all methods": {"on_each_member's_sign": {"agree": 4, "disagree": 0}, "on_each_pair's_order": {"agree": 6, "disagree": 0}}, "PBEsol against r²SCAN": {"on_each_member's_sign": {"agree": 4, "disagree": 0}, "on_each_pair's_order": {"agree": 6, "disagree": 0}, "mean_difference": 0.138, "mean_absolute_difference_as_percent_of_the_mean_size": 8.5, "mean_absolute_difference_in_changes_between_members_as_percent_of_their_mean_size": 16.0}, "RPBE against r²SCAN": {"on_each_member's_sign": {"agree": 4, "disagree": 0}, "on_each_pair's_order": {"agree": 6, "disagree": 0}, "mean_difference": 0.195, "mean_absolute_difference_as_percent_of_the_mean_size": 12.0, "mean_absolute_difference_in_changes_between_members_as_percent_of_their_mean_size": 8.9}}}, {"quantity": "activation energy in the easiest direction less the perfect crystal's, in eV", "methods_and_checks": ["r²SCAN forms and saddles in the DFT code, from a learned potential's search, with the other methods as single points on those structures, scaled to their own lattices. They're at 0 K, with one defect in a small periodic cell. Each activation energy counts from the lowest state in its own cell, so a boundary that binds the mover can have a higher one than the crystal and still carry more. H, B, C, N and O were made to travel only as interstitials. This sort missed its lab check, of activation energies in metals. Differences between guests in one metal were off by 0.41 eV, or 148% of their measured size. Differences between metals' self-diffusion were off by 0.50 eV, or 54% of their measured size. Most guests' measurements are of the triple product, which includes segregation, and were compared with the route's top over the guest in the perfect crystal. The median of three of our higher-energy boundaries stood for a polycrystal. Each was taken in its easiest direction, though a real polycrystal needs the harder ones too."], "members": [{"member": "Cu (fcc)", "note": "For S as an interstitial, or on a site beside an interstitial Cu atom, at the boundary: its highest hop along [-130] moves 5 atoms at once, by 7.0 Å in all, in a cell only 8.0 Å wide, so its barrier may depend on that width.", "r²SCAN": -0.79, "PBEsol": -0.92, "RPBE": -0.73}, {"member": "Mo (bcc)", "r²SCAN": -1.38, "PBEsol": -1.69, "RPBE": -1.33}, {"member": "Rh (fcc)", "r²SCAN": -1.06, "PBEsol": -1.36, "RPBE": -1.11}, {"member": "Ir (fcc)", "r²SCAN": -0.51, "PBEsol": -0.53, "RPBE": -0.58}], "agreement": {"margin": 0.05, "all methods": {"on_each_member's_sign": {"agree": 4, "disagree": 0}, "on_each_pair's_order": {"agree": 6, "disagree": 0}}, "PBEsol against r²SCAN": {"on_each_member's_sign": {"agree": 4, "disagree": 0}, "on_each_pair's_order": {"agree": 6, "disagree": 0}, "mean_difference": -0.19, "mean_absolute_difference_as_percent_of_the_mean_size": 20.3, "mean_absolute_difference_in_changes_between_members_as_percent_of_their_mean_size": 36.1}, "RPBE against r²SCAN": {"on_each_member's_sign": {"agree": 4, "disagree": 0}, "on_each_pair's_order": {"agree": 6, "disagree": 0}, "mean_difference": -0.0025, "mean_absolute_difference_as_percent_of_the_mean_size": 6.1, "mean_absolute_difference_in_changes_between_members_as_percent_of_their_mean_size": 17.0}}}, {"quantity": "activation energy of that mover's dilute flux in the easiest direction less the perfect crystal's, in eV (with the segregation energy counted)", "methods_and_checks": ["r²SCAN forms and saddles in the DFT code, from a learned potential's search, with the other methods as single points on those structures, scaled to their own lattices. They're at 0 K, with one defect in a small periodic cell. Each activation energy counts from the lowest state in its own cell, so a boundary that binds the mover can have a higher one than the crystal and still carry more. H, B, C, N and O were made to travel only as interstitials. This sort missed its lab check, of activation energies in metals. Differences between guests in one metal were off by 0.41 eV, or 148% of their measured size. Differences between metals' self-diffusion were off by 0.50 eV, or 54% of their measured size. Most guests' measurements are of the triple product, which includes segregation, and were compared with the route's top over the guest in the perfect crystal. The median of three of our higher-energy boundaries stood for a polycrystal. Each was taken in its easiest direction, though a real polycrystal needs the harder ones too."], "members": [{"member": "Cu (fcc)", "note": "For S as an interstitial, or on a site beside an interstitial Cu atom, at the boundary: its highest hop along [-130] moves 5 atoms at once, by 7.0 Å in all, in a cell only 8.0 Å wide, so its barrier may depend on that width.", "r²SCAN": -1.49, "PBEsol": -1.55, "RPBE": -1.31}, {"member": "Mo (bcc)", "r²SCAN": -4.05, "PBEsol": -4.02, "RPBE": -3.71}, {"member": "Rh (fcc)", "r²SCAN": -2.41, "PBEsol": -2.7, "RPBE": -2.33}, {"member": "Ir (fcc)", "r²SCAN": -2.26, "PBEsol": -2.15, "RPBE": -2.12}], "agreement": {"margin": 0.05, "all methods": {"on_each_member's_sign": {"agree": 4, "disagree": 0}, "on_each_pair's_order": {"agree": 6, "disagree": 0}}, "PBEsol against r²SCAN": {"on_each_member's_sign": {"agree": 4, "disagree": 0}, "on_each_pair's_order": {"agree": 6, "disagree": 0}, "mean_difference": -0.0525, "mean_absolute_difference_as_percent_of_the_mean_size": 4.8, "mean_absolute_difference_in_changes_between_members_as_percent_of_their_mean_size": 16.5}, "RPBE against r²SCAN": {"on_each_member's_sign": {"agree": 4, "disagree": 0}, "on_each_pair's_order": {"agree": 6, "disagree": 0}, "mean_difference": 0.185, "mean_absolute_difference_as_percent_of_the_mean_size": 7.2, "mean_absolute_difference_in_changes_between_members_as_percent_of_their_mean_size": 10.5}}}]}